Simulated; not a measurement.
{"formula": "Cs2EuBr2Cl2", "space_group": "I4/mmm", "property": "effective masses", "method": {"name": "r²SCAN+rVV10 without spin–orbit coupling or phonons, as the bare bands' conductivity masses, averaged over each edge's carriers at 300 K", "program": "The DFT code and BoltzTraP2 26.3.1", "known_error": "We have no test on magnets or on bands as narrow as its holes', whose masses depend strongly on the functional, and whose real carriers often hop as small polarons."}, "notes": ["A carrier's mass is the harmonic mean over directions.", "The distance to the next band is the least at one k-point, among the states within 0.1 eV of the edge.", "A density-of-states mass is that of one band with both spins which would hold as many carriers.", "Spin–orbit coupling on its heavy atoms can change the masses markedly.", "Spin–orbit coupling splits a degenerate valence top, and can make the holes' density-of-states mass lighter.", "The moments are held in their order, which a real crystal may have lost at 300 K. Another order, even of nearly the same energy, can halve or double a heavy mass.", "Values are capped at 50 mₑ. A heavier mass is only rough, and the interpolation's noise can make it far too light.", "r²SCAN+rVV10 puts europium's filled 4f states too high, so the holes here may be theirs where a real crystal's aren't.", "The remaining notes are on the crystal's structure and ground state.", "r²SCAN can make the volume of a compound of divalent Eu 5% too small.", "r²SCAN puts europium's filled 4f states too high, so the real gap may be much wider than r²SCAN's.", "r²SCAN+rVV10 can choose the wrong magnetic order, or give one to a crystal that really has none."], "caution": "Some of these results are doubtful; see the notes after them.", "structure": {"cell": {"a": 5.543, "c": 18.004}, "sites": [["Cs", "4e", 0, 0, 0.3622], ["Eu", "2a", 0, 0, 0], ["Br", "4e", 0, 0, 0.1656], ["Cl", "4c", 0, 0.5, 0]], "relaxed_in": "r²SCAN+rVV10", "starting_structure": "a guess, made by putting other elements into another crystal's structure, and relaxing or resizing it with learned potentials"}, "values": {"electron_mass_mₑ": 0.53, "electron_masses_by_direction_mₑ": {"in the ab plane": 0.41, "along c": 1.2}, "electron_density_of_states_mass_mₑ": 0.52, "effective_density_of_conduction_states_at_300_K_per_cm3": 9.4e+18, "conduction_bottom_at": "Γ", "distance_to_the_next_conduction_band_of_its_spin_eV": 0.0, "distance_to_the_conduction_bottom_of_the_other_spin_eV": 0.06, "hole_mass_mₑ": 16, "hole_masses_by_direction_mₑ": {"in the ab plane": 11, "along c": "over 50"}, "hole_density_of_states_mass_mₑ": 12, "effective_density_of_valence_states_at_300_K_per_cm3": 1e+21, "valence_top_at": "Γ", "distance_to_the_next_valence_band_of_its_spin_eV": 0.0, "distance_to_the_valence_top_of_the_other_spin_eV": "over 3"}, "ground_state": {"method": "r²SCAN+rVV10", "program": "dft", "energy_above_hull_meV_per_atom": 22, "magnetic_order": "ferromagnetic", "kind_of_order_is_decided_in_this_method": false}, "notes_on_the_results": {"notes": ["Holes, whose edge lies at Γ: 10.7 mₑ in the ab plane and 1400 along c, with a harmonic mean of 16.0. Their density-of-states mass, that of one band with both spins which would hold as many carriers as all their valleys do, is 11.9 mₑ. Two bands of one spin meet at the edge, to within 5 meV. The other spin's edge lies about 4.05 eV lower.", "The gap of these bands, 1.09 eV, is well under HSE06's, 3.01, so their edges may be other states than the real ones, or have other shapes.", "The remaining notes are on the crystal's structure and ground state.", "The magnetic order is undecided, since the lowest states are too close to rank with confidence."]}, "run_times": {"this_property": ["r²SCAN+rVV10 single point with band energies, 6 runs (7 atoms, 288 k-points, spin-polarised): from 13 s (bands at 33 k-points) to 42 s (bands at 320 k-points) on 16 vCPUs (Intel Xeon), summing to 2.6 min.", "BoltzTraP2, band interpolation and Boltzmann transport (7 atoms, 12 bands, 195 irreducible k-points): 11 s on 4 vCPUs (AMD EPYC).", "Together these used 42 vCPU-minutes."]}}